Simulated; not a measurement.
{"reaction": "ZrF4 + SiH2Cl2 → Zr(SiHCl2)F3 + HF", "what": "Silylation in the gas: the SiHCl2 of SiH2Cl2 takes the place of F on Zr, and that leaves with its H.", "about": "One reaction of two uncharged molecules in the gas. The first is a precursor for atomic layer or chemical vapour deposition, a fragment of one or the product of its earlier exchanges, and the other a co-reactant, etchant, by-product or radical that it may meet. Such reactions run where doses overlap, and are only analogues of those on a surface. The reaction was listed by rule, so the same pair may react faster in another way, and its molecules may never have been made. Each is taken as a monomer, though some, such as BH3 and many of Al's, dimerise. Formulas show which atoms are joined, and no multiple bonds.", "method": {"program": "PySCF 2.15.1, in Gaussian basis sets with density fitting. Elements beyond Kr have scalar-relativistic core potentials, and lighter ones no relativity.", "search": "The learned potential OrbMol-v2 searched each molecule's shapes, conformers and spins. It sought the path from random guesses with the bonds half made, and by drawing the free molecules together, and followed each saddle down on both sides. Isomers of one complex are taken to interconvert freely.", "structures": "The lowest few forms of each molecule and the lowest path's saddles were relaxed in ωB97X-D3(BJ), in def2-TZVP with def2-SVP on C and H. So were that path's intermediates, and the reactants' complex and the deepest one where the potential binds them by over 34 kJ/mol, in one whole spin. That functional also gave the harmonic vibrations (by finite differences), the dipoles, the Mayer bond orders and the Hirshfeld charges, whose free atoms are spherical, spin-restricted Hartree–Fock ones.", "energies": "Single points on those structures in def2-TZVPD, with no counterpoise correction. ωB97M-V is the main method, and each molecule has the spin that is lowest in it. Open shells are unrestricted, and so is a singlet saddle, pair's complex or molecule with a partly filled d shell, where ωB97X-D3(BJ) finds that lower. Those states were tested for stability only in that functional, from which the others start. The d⁰ molecules of Cr, Ru and Os were tested too, unless a doubt says otherwise, but are taken as open shells only where all four functionals prefer that by 8 kJ/mol or more, since exact exchange favours it. Other singlet molecules are restricted and untested. r²SCAN has no exact exchange, and usually puts barriers too low. Spin–orbit coupling is left out, but for the levels of free O, OH and halogen atoms, which are from separate first-order PBE0 runs in our DFT code.", "CCSD(T)": "On restricted Hartree–Fock orbitals with a frozen core, in def2-TZVPP, plus MP2's change on going to def2-QZVPP. It isn't extrapolated to a complete basis. Transition metals' outer s and p shells, and the d shells of Ga to Br and In to I, are correlated in these valence bases with no counterpoise correction, which overbinds their saddles and complexes (by up to 26 kJ/mol, or 39%, in a few tests in MP2).", "thermal_terms": "Ideal gases at 1 bar, of rigid rotors with unscaled harmonic vibrations, each in one conformer. The entropy of modes under about 100 cm⁻¹ is damped by Grimme's formula. All the methods share these terms.", "rates": "Transition-state theory from the free reactants over each saddle, with Eckart's tunnelling. That is in series with their meeting, as hard spheres 5 Å across, and with the products' parting, by detailed balance with such a meeting (or for a single product, with its falling apart at kT/h). They're forward rates, in the limit of high pressure, with any complex in a steady state. An error of 10 kJ/mol changes one eightfold at 300 °C. The shared entropies' error can be tenfold too, and isn't in the spread."}, "known_errors": ["Against measurements on small molecules, ωB97M-V missed three of our five marks. Its reaction enthalpies are off by 7 kJ/mol on average (8%) in 27 cases with no transition metal, which passed, and by 20 (24%) in 14 with one, which missed. Its 16 rates of abstraction are off threefold on average, which passed. Its 12 other rates are off twentyfold, and their changes between like cases by 106%, which missed. The worst are its only two of transition metals: Ti(NMe2)4 with NH3 is ten million times too slow, for no known reason, and Fe(CO)4 with H2, which changes spin, 20,000 times too fast. Its 20 activation energies are off by 7 kJ/mol (42%), which missed. In that order CCSD(T), which lacks that Ti case, is off by 6%, 16%, elevenfold, eightfold and 21%. Four more cases have no calculated rate. Nearly all the rates are of silanes and germanes, and none is of Mo, W, Ru, Rh or Ir, nor of an exchange between centres, a silylation, an addition to an oxo or a transfer of O.", "In 47 random cases with a rate, most of them small, a separate search from other random starts gave one over ten times higher in 1 (2%), by 300,000 times, and over ten times lower in 2.", "DFT refines only the potential's lowest saddle for a stage, unless that fails. "], "molecules": {"ZrF4": {"spin": "singlet", "reacting_bonds": ["Zr–F 1.90 Å, order 0.92"], "charges_e": ["Zr +1.06"], "dipole_D": 0.01, "symmetry_number": 12}, "SiH2Cl2": {"spin": "singlet", "reacting_bonds": ["H–Si 1.47 Å, order 0.94"], "dipole_D": 1.23, "symmetry_number": 2}, "Zr(SiHCl2)F3": {"spin": "singlet", "reacting_bonds": ["Zr–Si 2.68 Å, order 0.74"], "charges_e": ["Zr +0.79"], "dipole_D": 1.64, "symmetry_number": 1}, "HF": {"spin": "singlet", "reacting_bonds": ["H–F 0.93 Å, order 0.97"], "dipole_D": 1.9, "symmetry_number": 1}}, "reaction_enthalpy_at_298_K_kJ_mol": {"ωB97M-V": 219.1, "PW6B95-D3(BJ)": 210.1, "PBE0-D3(BJ)": 206.2, "r²SCAN-D4": 221.4, "CCSD(T)": 216.8, "range": "15.2 kJ/mol, 7% of their mean size", "signs": "agree"}, "of_which_zero_point_kJ_mol": -2.3, "reaction_entropy_at_298_K_J_mol_K": 3.5, "ωB97M-V_reaction_free_energy_at_1_bar_kJ_mol": {"100 °C": 218.5, "200 °C": 219.0, "300 °C": 219.4, "400 °C": 219.9}, "paths": [{"whole_spin": "singlet", "tries": 240, "path": "The lowest found. A lower one may exist.", "stages": [{"saddle_between": "the reactants' complex and the products' complex, by descents in DFT", "imaginary_mode_cm-1": "235i", "enthalpy_over_the_free_reactants_at_298_K_kJ_mol": {"ωB97M-V": 200.9, "PW6B95-D3(BJ)": 195.1, "PBE0-D3(BJ)": 187.4, "r²SCAN-D4": 187.3, "CCSD(T)": 202.4, "range": "15.1 kJ/mol, 8% of their mean size", "signs": "agree"}, "of_which_zero_point_kJ_mol": -0.9, "entropy_at_298_K_J_mol_K": -149.5, "parting": ["Zr–F 2.27 Å, order 0.33", "H–Si 1.99 Å, order 0.29"], "forming": ["Zr–Si 2.88 Å, order 0.42", "H–F 1.05 Å, order 0.61"], "other_bonds_between_the_two": ["Zr–Cl 2.74 Å, order 0.34"], "charge_on_the_first_reactants_atoms_e": -0.13, "structure_Å": "Zr 0.00 0.00 0.00; F 1.57 -0.28 1.02; F -1.22 1.01 -1.62; F -1.50 -0.55 1.02; F 0.31 -1.32 -1.33; Cl -0.04 2.38 1.35; Si 0.96 2.66 -0.53; H 0.54 4.03 -0.91; H -0.35 1.59 -1.60; Cl 2.96 2.73 -0.17"}], "lowest_complexes_found": [{"what": "the products' complex", "enthalpy_over_the_free_reactants_at_298_K_kJ_mol": {"ωB97M-V": 160.2, "PW6B95-D3(BJ)": 156.8, "PBE0-D3(BJ)": 146.5, "r²SCAN-D4": 157.4, "range": "13.7 kJ/mol, 9% of their mean size", "signs": "agree"}, "entropy_at_298_K_J_mol_K": -134.5, "parting": ["Zr–F 2.32 Å, order 0.25", "H–Si 2.70 Å, order 0.00"], "forming": ["Zr–Si 2.77 Å, order 0.78", "H–F 0.98 Å, order 0.78"], "charge_on_the_first_reactants_atoms_e": -0.08}]}], "rates": {"°C": [100, 200, 300, 400], "log10_rate_constant_cm3_per_molecule_and_s": {"ωB97M-V": [-42.5, -36.4, -32.5, -29.7], "PW6B95-D3(BJ)": [-41.7, -35.8, -31.9, -29.2], "PBE0-D3(BJ)": [-40.6, -34.9, -31.2, -28.6], "r²SCAN-D4": [-40.7, -34.9, -31.2, -28.6], "CCSD(T)": [-42.7, -36.6, -32.6, -29.8], "range": [2.1, 1.7, 1.4, 1.2]}, "ωB97M-V_log10_chance_per_collision": [-32.9, -26.9, -23.0, -20.2], "ωB97M-V_limited_at_300_°C_by": "a saddle", "ωB97M-V_tunnelling_factor_at_the_highest_saddle": [1.0, 1.0, 1.0, 1.0]}, "notes_on_the_results": {"doubts": ["In the product an atom bridges the metal and a Si (Si–Cl 2.18 Å, order 0.87), which its formula doesn't show."]}, "run_times": ["search over shapes, conformers and spins, with the learned potential OrbMol-v2, 4 runs (2 to 8 atoms): 12 to 26 s each on 4 vCPUs (AMD EPYC, Intel Xeon).", "ωB97X-D3(BJ) relaxations and vibrations, and single points in four functionals, in PySCF, 2 runs (5 to 8 atoms): 78 to 720 s each on 8 vCPUs (AMD EPYC).", "ωB97X-D3(BJ) relaxations and vibrations, and single points in four functionals, in PySCF, 2 runs (2 to 5 atoms): 10 to 66 s each on 4 vCPUs (AMD EPYC).", "search for a reaction's path, with the learned potential OrbMol-v2, 2 runs (10 atoms): 263 to 349 s each on 16 vCPUs (AMD EPYC).", "ωB97X-D3(BJ) saddle search and vibrations, and single points in four functionals, in PySCF (10 atoms): 2,784 s on 8 vCPUs (AMD EPYC).", "ωB97X-D3(BJ) relaxation of a complex, its vibrations, and single points in four functionals, in PySCF (10 atoms): 896 s on 8 vCPUs (Intel Xeon).", "CCSD(T) in a triple-zeta basis, and MP2 in that and a quadruple-zeta one, in PySCF, 2 runs (8 to 10 atoms): 807 to 1,637 s each on 16 vCPUs (AMD EPYC).", "CCSD(T) in a triple-zeta basis, and MP2 in that and a quadruple-zeta one, in PySCF (5 atoms): 151 s on 8 vCPUs (AMD EPYC).", "CCSD(T) in a triple-zeta basis, and MP2 in that and a quadruple-zeta one, in PySCF, 2 runs (2 to 5 atoms): 4 to 63 s each on 4 vCPUs (AMD EPYC)."]}